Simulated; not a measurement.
{"formula": "Sc3CoIr2", "space_group": "P-3m1", "property": "orbital make-up of the electronic states", "method": {"name": "r²SCAN, with Löwdin's projections of the states", "program": "our DFT code", "known_error": "In our tests on 61 crystals, our DFT code and VASP agreed within 0.05 eV on a centre and 1 point on a share nine times in ten, but another choice of orbitals often changes a share by 10 to 60% of itself, and typically moves a centre by 0.1 eV, or by 0.3 for an early metal's d and 0.7 for a metal's p."}, "notes": ["Our DFT code projects the states on free atoms' orbitals, made orthogonal by Löwdin's method, and our own script averages over energy, so counts and shares are approximate.", "A shell's centre is the mean energy of the middle 80% of its filled states, over all its element's atoms, and its marks are the means around their 10% and 90% points. Its count includes its share of the bonds, so a formally empty shell has one too.", "Energies are from the Fermi level, and states are counted down to −12 eV, or −17 for Sc 3d. A shell may have gaps between its marks, so its centre is a mean and needn't be a level. Weight in a distant band can pull a mark far out, and the centre too.", "Densities of states are of both spins, and are converged to about 5%, except beside narrow peaks and in dips. Those at the Fermi level are averaged over about 0.1 eV, so beside a steep edge they take in its tail.", "The rest of the states lies in shells that aren't named, such as most elements' outer s, or in no orbital, as between the atoms. Most metals' empty p shells aren't projected on, so their neighbours' counts and shares take in part of that weight.", "The d shell of Sc is wide enough to take in part of the neighbours' states, so its weight in the filled states and at the Fermi level can be too high.", "These states are calculated without spin–orbit coupling, which would split Ir 5d.", "The remaining notes are on the crystal's structure and ground state.", "r²SCAN can give a metal moments that are too large, or that the real one lacks, and can choose the wrong order."], "values": {"filled_shells": {"Sc 3d": {"electrons_per_atom": 1.9, "centre_eV": -2.45, "lower_mark_eV": -4.4, "upper_mark_eV": -0.6}, "Co 3d": {"electrons_per_atom": 7.9, "centre_eV": -1.8, "lower_mark_eV": -3.3, "upper_mark_eV": -0.9}, "Ir 5d": {"electrons_per_atom": 8.1, "centre_eV": -2.9, "lower_mark_eV": -4.1, "upper_mark_eV": -1.6}}, "states_at_the_fermi_level_per_eV_per_atom": 0.27, "mean_states_per_eV_per_atom_in_ranges_from_the_fermi_level": {"−1.5 to 0 eV": 0.78, "−0.3 to 0 eV": 0.21, "0 to 0.3 eV": 0.29, "0 to 1.5 eV": 0.48}, "shares_at_the_fermi_level_percent": {"Sc 3d": 37, "Ir 5d": 15, "Co 3d": 9, "the rest": 38}, "states_at_the_fermi_level_per_eV_per_atom_of_its_element": {"Sc 3d": 0.2, "Co 3d": 0.15, "Ir 5d": 0.12}}, "structure": {"cell": {"a": 4.519, "c": 11.074}, "sites": [["Sc", "2c", 0, 0, 0.2479], ["Sc", "2d", "1/3", "2/3", 0.0828], ["Sc", "2d", "1/3", "2/3", 0.585], ["Co", "2d", "1/3", "2/3", 0.8329], ["Ir", "1a", 0, 0, 0], ["Ir", "1b", 0, 0, 0.5], ["Ir", "2d", "1/3", "2/3", 0.3314]], "relaxed_in": "r²SCAN", "starting_structure": "a guess, made by putting other elements into another crystal's structure, and relaxing or resizing it with learned potentials"}, "ground_state": {"method": "r²SCAN", "program": "our DFT code", "energy_above_hull_meV_per_atom": 0, "magnetic_order": "antiferromagnetic"}, "notes_on_the_results": {"notes": ["Within 1.5 eV of the Fermi level the density of states, per eV and atom and averaged over about 0.1 eV, is highest (1.76) at −1.15 eV. It stays above half of that from −1.33 to −0.88 eV. Within 1.5 eV of the Fermi level it is lowest (0.20) at −0.20 eV."]}, "run_times": {"this_property": ["Our DFT code, r²SCAN single point with density of states (24 atoms, 160 k-points, 810-point k-mesh for the density of states, spin-polarised): 12 min on 16 vCPUs (AMD EPYC)."]}}